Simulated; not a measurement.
{"reaction": "PtCl2(CO)2 + Cl2 → PtCl4(CO)2", "what": "Oxidative addition in the gas: the metal inserts into the Cl–Cl bond of Cl2.", "about": "One reaction of two uncharged molecules in the gas. The first is a precursor for atomic layer or chemical vapour deposition, a fragment of one or the product of its earlier exchanges, and the other a co-reactant, etchant, by-product or radical that it may meet. Such reactions run where doses overlap, and are only analogues of those on a surface. The reaction was listed by rule, so the same pair may react faster in another way, and its molecules may never have been made. Each is taken as a monomer, though some, such as BH3 and many of Al's, dimerise. Formulas show which atoms are joined, and no multiple bonds.", "method": {"program": "PySCF 2.15.1, in Gaussian basis sets with density fitting. Elements beyond Kr have scalar-relativistic core potentials, and lighter ones no relativity.", "search": "The learned potential OrbMol-v2 searched each molecule's shapes, conformers and spins. It sought the path from random guesses with the bonds half made, and by drawing the free molecules together, and followed each saddle down on both sides. Isomers of one complex are taken to interconvert freely.", "structures": "The lowest few forms of each molecule and the lowest path's saddles were relaxed in ωB97X-D3(BJ), in def2-TZVP with def2-SVP on C and H. So were that path's intermediates, and the reactants' complex and the deepest one where the potential binds them by over 34 kJ/mol, in one whole spin. That functional also gave the harmonic vibrations (by finite differences), the dipoles, the Mayer bond orders and the Hirshfeld charges, whose free atoms are spherical, spin-restricted Hartree–Fock ones.", "energies": "Single points on those structures in def2-TZVPD, with no counterpoise correction. ωB97M-V is the main method, and each molecule has the spin that is lowest in it. Open shells are unrestricted, and so is a singlet saddle, pair's complex or molecule with a partly filled d shell, where ωB97X-D3(BJ) finds that lower. Those states were tested for stability only in that functional, from which the others start. The d⁰ molecules of Cr, Ru and Os were tested too, unless a doubt says otherwise, but are taken as open shells only where all four functionals prefer that by 8 kJ/mol or more, since exact exchange favours it. Other singlet molecules are restricted and untested. r²SCAN has no exact exchange, and usually puts barriers too low. Spin–orbit coupling is left out, but for the levels of free O, OH and halogen atoms, which are from separate first-order PBE0 runs in our DFT code.", "CCSD(T)": "On restricted Hartree–Fock orbitals with a frozen core, in def2-TZVPP, plus MP2's change on going to def2-QZVPP. It isn't extrapolated to a complete basis. Transition metals' outer s and p shells, and the d shells of Ga to Br and In to I, are correlated in these valence bases with no counterpoise correction, which overbinds their saddles and complexes (by up to 26 kJ/mol, or 39%, in a few tests in MP2).", "thermal_terms": "Ideal gases at 1 bar, of rigid rotors with unscaled harmonic vibrations, each in one conformer. The entropy of modes under about 100 cm⁻¹ is damped by Grimme's formula. All the methods share these terms.", "rates": "Transition-state theory from the free reactants over each saddle, with Eckart's tunnelling. That is in series with their meeting, as hard spheres 5 Å across, and with the products' parting, by detailed balance with such a meeting (or for a single product, with its falling apart at kT/h). They're forward rates, in the limit of high pressure, with any complex in a steady state. An error of 10 kJ/mol changes one eightfold at 300 °C. The shared entropies' error can be tenfold too, and isn't in the spread."}, "known_errors": ["Against measurements on small molecules, ωB97M-V missed three of our five marks. Its reaction enthalpies are off by 7 kJ/mol on average (8%) in 27 cases with no transition metal, which passed, and by 20 (24%) in 14 with one, which missed. Its 16 rates of abstraction are off threefold on average, which passed. Its 12 other rates are off twentyfold, and their changes between like cases by 106%, which missed. The worst are its only two of transition metals: Ti(NMe2)4 with NH3 is ten million times too slow, for no known reason, and Fe(CO)4 with H2, which changes spin, 20,000 times too fast. Its 20 activation energies are off by 7 kJ/mol (42%), which missed. In that order CCSD(T), which lacks that Ti case, is off by 6%, 16%, elevenfold, eightfold and 21%. Four more cases have no calculated rate. Nearly all the rates are of silanes and germanes, and none is of Mo, W, Ru, Rh or Ir, nor of an exchange between centres, a silylation, an addition to an oxo or a transfer of O.", "In 47 random cases with a rate, most of them small, a separate search from other random starts gave one over ten times higher in 1 (2%), by 300,000 times, and over ten times lower in 2.", "DFT refines only the potential's lowest saddle for a stage, unless that fails. "], "molecules": {"PtCl2(CO)2": {"spin": "singlet", "charges_e": ["Pt +0.33"], "dipole_D": 5.68, "symmetry_number": 2}, "Cl2": {"spin": "singlet", "reacting_bonds": ["Cl–Cl 1.98 Å, order 1.10"], "charges_e": ["Cl -0.00"], "dipole_D": 0.0, "symmetry_number": 2}, "PtCl4(CO)2": {"spin": "singlet", "reacting_bonds": ["Pt–Cl 2.32 Å, order 0.81"], "charges_e": ["Pt +0.51"], "dipole_D": 0.0, "symmetry_number": 8}}, "the_parted_bond_in_the_product": "Cl–Cl 4.64 Å, order 0.16", "reaction_enthalpy_at_298_K_kJ_mol": {"ωB97M-V": -16.3, "PW6B95-D3(BJ)": -8.5, "PBE0-D3(BJ)": -13.2, "r²SCAN-D4": -25.0, "CCSD(T)": -27.5, "range": "19.0 kJ/mol, 105% of their mean size", "signs": "agree"}, "of_which_zero_point_kJ_mol": 4.1, "reaction_entropy_at_298_K_J_mol_K": -165.5, "ωB97M-V_reaction_free_energy_at_1_bar_kJ_mol": {"100 °C": 45.9, "200 °C": 62.9, "300 °C": 79.8, "400 °C": 96.5}, "paths": [{"whole_spin": "singlet", "tries": 192, "path": "The lowest found. A lower one may exist.", "stages": [{"saddle_between": "the reactants' complex and the product, by descents in DFT", "imaginary_mode_cm-1": "664i", "enthalpy_over_the_free_reactants_at_298_K_kJ_mol": {"ωB97M-V": 210.0, "PW6B95-D3(BJ)": 199.8, "PBE0-D3(BJ)": 198.1, "r²SCAN-D4": 176.5, "range": "33.5 kJ/mol, 17% of their mean size", "signs": "agree"}, "of_which_zero_point_kJ_mol": -4.0, "entropy_at_298_K_J_mol_K": -139.9, "parting": ["Cl–Cl 2.32 Å, order 0.72"], "forming": ["Pt–Cl 2.65 Å, order 0.34", "Pt–Cl 2.65 Å, order 0.34"], "charge_on_the_first_reactants_atoms_e": 0.08, "spin_on_them": -0.35, "structure_Å": "Pt 0.00 0.00 0.00; C 1.05 -1.37 -0.96; O 1.69 -2.17 -1.42; C -0.02 0.46 1.92; O 0.03 0.65 3.03; Cl -1.67 -1.56 0.37; Cl 1.70 1.53 -0.34; Cl -1.81 1.88 -0.43; Cl -1.12 0.69 -2.30"}]}], "rates": {"°C": [100, 200, 300, 400], "log10_rate_constant_cm3_per_molecule_and_s": {"ωB97M-V": [-43.1, -36.8, -32.7, -29.8], "PW6B95-D3(BJ)": [-41.7, -35.7, -31.8, -29.1], "PBE0-D3(BJ)": [-41.4, -35.5, -31.7, -28.9], "r²SCAN-D4": [-38.4, -33.2, -29.7, -27.2], "range": [4.7, 3.6, 3.0, 2.6]}, "ωB97M-V_log10_chance_per_collision": [-33.6, -27.4, -23.3, -20.4], "ωB97M-V_limited_at_300_°C_by": "a saddle", "ωB97M-V_tunnelling_factor_at_the_highest_saddle": [1.3, 1.2, 1.1, 1.1]}, "doubts": ["A single product has to lose its energy in collisions, so at a reactor's low pressure the rate can be far lower, or the product may fall apart in another way.", "Some of these results are doubtful; see the notes after them."], "notes_on_the_results": {"doubts": ["The singlet saddle mixes spins (⟨S²⟩ is 0.58 in ωB97M-V, for 0), so one determinant describes it poorly, and nothing was projected out.", "The product's values are for its lowest isomer, whose new ligands are 180° apart. The path may end in a higher isomer that has them side by side, and no way between the two was sought."]}, "run_times": ["search over shapes, conformers and spins, with the learned potential OrbMol-v2, 3 runs (2 to 9 atoms): 12 to 51 s each on 4 vCPUs (AMD EPYC).", "ωB97X-D3(BJ) relaxations and vibrations, and single points in four functionals, in PySCF (7 atoms): 2,332 s on 16 vCPUs (AMD EPYC).", "ωB97X-D3(BJ) relaxations and vibrations, and single points in four functionals, in PySCF (2 atoms): 15 s on 4 vCPUs (Intel Xeon).", "ωB97X-D3(BJ) relaxations and vibrations, and single points in four functionals, in PySCF (9 atoms): 1,720 s on 8 vCPUs (AMD EPYC).", "search for a reaction's path, with the learned potential OrbMol-v2, 2 runs (9 atoms): 90 to 506 s each on 16 vCPUs (AMD EPYC, Intel Xeon).", "ωB97X-D3(BJ) saddle search and vibrations, and single points in four functionals, in PySCF (9 atoms): 17,216 s on 8 vCPUs (AMD EPYC).", "CCSD(T) in a triple-zeta basis, and MP2 in that and a quadruple-zeta one, in PySCF, 2 runs (7 to 9 atoms): 822 to 3,952 s each on 16 vCPUs (AMD EPYC).", "CCSD(T) in a triple-zeta basis, and MP2 in that and a quadruple-zeta one, in PySCF (2 atoms): 20 s on 4 vCPUs (AMD EPYC)."]}